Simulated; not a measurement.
{"material": "Pnma Sr₃SiO(100) on Fm-3m ZrO₂(110)", "family": "junctions of semiconductors and insulators", "design": {"substrate": "ZrO2 Fm-3m", "film": "Sr3SiO", "fit": 1}, "method": "One abrupt interface between two stoichiometric slabs in vacuum, at 0 K, with the film strained to the substrate. Indices are on the axes of each space group's standard setting. Each crystal was relaxed beforehand in r²SCAN+rVV10 in VASP. The learned potential PET-MAD ranked its faces and endings, and with D3 chose the arrangement, and but for magnetic metals and some other magnets set the film's thinning and inner displacements and each slab's far face, which DFT holds as they are. r²SCAN+rVV10 in our DFT code (PAW, 480 eV, dipole correction) relaxed up to 6 Å on each side of the interface, and the same atoms of each slab alone, for up to three pairs of endings. The values are those of the pair with the highest work of separation less the cost of its two cuts, which is the potential's less what the bare slabs gain in DFT. Band edges are those of the unstrained bulk crystals in HSE06, plus any spin–orbit shift from r²SCAN in VASP, lined up by the atoms' potentials in each slab's middle, and followed to the interface along any field there.", "check_against_measurements": {"summary": "The valence offsets were compared with published measurements on 103 pairs, whatever face was measured, and the conduction offsets on 40, many of them derived from measured gaps. They were 0.91 and 0.93 eV off (root mean square). Half of the valence offsets were within 0.38 eV, but 19 missed by over 1 eV, and the worst by 3.9 eV. Sorted afterwards, those with a face that is said to be made neutral by a partly filled plane, or with a warning of a field, did no better than predicting no change, and those with a gap of over 6 eV were about 1.2 eV off. The work and the dipole are unchecked. About a fifth of the library was added after this comparison: most of its magnets, ordered alloys and semimetals, every crystal of over 24 atoms, and those with Pr, Nd or a noble gas.", "properties": {"valence offset": {"bar": "missed, with a mean error in a change of 0.92 eV, against a bar of 0.35 and 1.76 for predicting no change", "least_change_taken_as_resolved": "0.95 eV"}, "conduction offset": {"bar": "missed, with a mean error in a change of 0.70 eV, against a bar of 0.35 and 1.42 for predicting no change", "least_change_taken_as_resolved": "0.95 eV"}}}, "known_limit": "Our DFT code often warns that a k-mesh, which is shifted off Γ, lacks the crystal's symmetry. For 107 bulk crystals with that warning, the HSE06 gaps were within 0.1 eV of VASP's. Its effect on the slabs is untested.", "warnings": ["Nothing tests how far the two crystals would react in time, or whether this interface could be grown. Other faces, endings or oxygen contents can give very different values."], "substrate": {"formula": "ZrO2", "space_group": "Fm-3m", "lattice_lengths_A": [5.081, 5.081, 5.081], "face": "(110)", "cells_in_the_ending": 1, "outer_planes_before_relaxing": "ZrO₂, ZrO₂ at 1.8 Å", "on_the_relaxed_bare_face": "each element's outermost atom lies at a depth of 0.0 Å for O and 0.3 Å for Zr", "hse06_gap_eV": 5.0, "r2scan_rvv10_gap_without_spin_orbit_coupling_eV": 3.89, "spin_orbit_coupling_included": true, "bare_ionisation_energy_eV": 6.53, "bare_electron_affinity_eV": 1.54}, "film": {"formula": "Sr3SiO", "space_group": "Pnma", "lattice_lengths_A": [7.107, 10.057, 7.12], "face": "(100)", "cells_in_the_ending": 1, "outer_planes_before_relaxing": "Sr₂, Sr₂Si₂O₂ at 1.6 Å", "on_the_relaxed_bare_face": "each element's outermost atom lies at a depth of 0.0 Å for Sr, 1.3 Å for O and 1.5 Å for Si", "note": "The lattice lengths are the unstrained crystal's, and the bare levels the strained film's.", "hse06_gap_eV": 0.68, "r2scan_rvv10_gap_without_spin_orbit_coupling_eV": 0.47, "spin_orbit_coupling_included": true, "bare_ionisation_energy_eV": 2.09, "bare_electron_affinity_eV": 1.41}, "fit": "1 cell of Sr₃SiO(100) on 4 of ZrO₂(110), with [001] along [1-10], in 73.0 Å² and 202 atoms; the film is strained by +1.0% and +0.9% in the plane and −0.4% along its normal", "values": {"valence_offset_eV": 4.0, "conduction_offset_eV": -0.31, "work_of_separation_J_per_m2": 1.11, "shortest_distance_across_A": 2.38, "interface_dipole_eV": -0.44, "alignment": "straddling (type I), with the lower conduction edge in Sr₃SiO and the higher valence edge in Sr₃SiO"}, "standard_errors": {}, "definitions": {"valence_offset_eV": "The film's valence edge less the substrate's.", "conduction_offset_eV": "The film's conduction edge less the substrate's.", "work_of_separation_J_per_m2": "The energy to part the interface into two relaxed slabs, with the film still strained.", "shortest_distance_across_A": "The shortest distance between an atom of the substrate and one of the film.", "interface_dipole_eV": "How far joining raises the film's levels against the substrate's, from where a common vacuum level puts them."}, "search": ["the learned potential PET-MAD, with D3's dispersion, relaxed 32 placings, and has a work of separation of 1.33 J/m² for this one", "ZrO₂ ends, before relaxing and in one cell of its face, in ZrO₂, ZrO₂ at 1.8 Å", "Sr₃SiO ends, before relaxing and in one cell of its face, in Sr₂, Sr₂Si₂O₂ at 1.6 Å"], "other_endings": [], "bonding": "shortest distance across 2.38 Å (Sr–O, the film's atom first); contacts within 1.17 times their covalent radii and 0.7 Å of both atoms' shortest: Sr–O 5.5 per nm² at 2.38–2.47 Å, Si–Zr 1.4 per nm² at 3.15 Å, Sr–Zr 2.7 per nm² at 3.46–3.79 Å", "structure": {"cell_A": [[7.185, 0.0, 0.0], [0.0, 10.161, 0.0], [0.0, 0.0, 57.6]], "symbols": "Zr O O Zr O O Zr O O Zr O O Zr O O Zr O O Zr O O Zr O O Zr O O Zr O O Zr O O Zr O O Zr O O Zr O O Zr O O Zr O O Zr O O Zr O O Zr O O Zr O O Zr O O Zr O O Zr O O Zr O O Zr O O Zr O O Zr O O Zr O O Zr O O Zr O O Zr O O Zr O O Zr O O Zr O O Zr O O Zr O O Zr O O Zr O O Zr O O Zr O O Zr O O Zr O O Zr O O Zr O O Sr Sr Si Sr O O Sr Si Sr Sr Sr Sr Si Sr O O Sr Si Sr Sr Sr Sr Si Sr O O Sr Si Sr Sr Sr Sr Si Sr O O Sr Si Sr Sr Sr Sr Si Sr O O Sr Si Sr Sr Sr Sr Si Sr O O Sr Si Sr Sr Sr Sr Si Sr O O Sr Si Sr Sr", "substrate_atoms": 132, "positions_from_the_learned_potential_A": [[0.0, 10.16, 7.19], [1.8, 1.23, 6.93], [1.8, 3.86, 6.93], [1.8, 2.54, 8.59], [0.0, 3.8, 8.77], [0.0, 1.27, 8.77], [7.18, 0.0, 10.64], [1.8, 1.27, 10.56], [1.8, 3.82, 10.56], [1.8, 2.54, 12.35], [0.0, 3.81, 12.35], [0.0, 1.27, 12.35], [0.0, 0.0, 14.15], [1.8, 1.27, 14.15], [1.8, 3.81, 14.15], [1.8, 2.54, 15.94], [0.0, 3.81, 15.94], [0.0, 1.27, 15.94], [0.0, 0.0, 17.74], [1.8, 1.27, 17.74], [1.8, 3.81, 17.74], [1.8, 2.54, 19.54], [0.0, 3.81, 19.54], [0.0, 1.27, 19.54], [0.01, 0.04, 21.26], [1.73, 1.49, 21.39], [1.79, 4.03, 21.33], [1.78, 2.43, 23.31], [0.05, 3.61, 23.28], [7.15, 1.07, 23.23], [0.08, 10.05, 24.92], [1.87, 1.24, 24.97], [1.88, 3.89, 25.17], [0.0, 5.08, 7.19], [1.8, 6.31, 6.93], [1.8, 8.94, 6.93], [1.8, 7.62, 8.59], [0.0, 8.88, 8.77], [0.0, 6.35, 8.77], [7.18, 5.08, 10.64], [1.8, 6.35, 10.56], [1.8, 8.9, 10.56], [1.8, 7.62, 12.35], [0.0, 8.89, 12.35], [0.0, 6.35, 12.35], [0.0, 5.08, 14.15], [1.8, 6.35, 14.15], [1.8, 8.89, 14.15], [1.8, 7.62, 15.94], [0.0, 8.89, 15.94], [0.0, 6.35, 15.94], [0.0, 5.08, 17.74], [1.8, 6.35, 17.74], [1.8, 8.89, 17.74], [1.8, 7.62, 19.54], [0.0, 8.89, 19.54], [0.0, 6.35, 19.54], [0.02, 5.13, 21.25], [1.74, 6.57, 21.37], [1.79, 9.11, 21.34], [1.78, 7.53, 23.32], [0.02, 8.69, 23.26], [0.01, 6.16, 23.22], [0.07, 4.98, 24.88], [1.91, 6.32, 25.01], [1.84, 8.94, 25.04], [3.59, 10.16, 7.19], [5.39, 1.23, 6.93], [5.39, 3.86, 6.93], [5.39, 2.54, 8.59], [3.59, 3.8, 8.77], [3.59, 1.27, 8.77], [3.59, 0.0, 10.64], [5.39, 1.27, 10.56], [5.39, 3.82, 10.56], [5.39, 2.54, 12.35], [3.59, 3.81, 12.35], [3.59, 1.27, 12.35], [3.59, 0.0, 14.15], [5.39, 1.27, 14.15], [5.39, 3.81, 14.15], [5.39, 2.54, 15.94], [3.59, 3.81, 15.94], [3.59, 1.27, 15.94], [3.59, 0.0, 17.74], [5.39, 1.27, 17.74], [5.39, 3.81, 17.74], [5.39, 2.54, 19.54], [3.59, 3.81, 19.54], [3.59, 1.27, 19.54], [3.58, 0.0, 21.23], [5.43, 1.47, 21.36], [5.4, 4.01, 21.41], [5.42, 2.46, 23.23], [3.56, 3.6, 23.13], [3.59, 1.11, 23.03], [3.58, 10.09, 24.62], [5.22, 1.29, 24.96], [5.37, 3.89, 24.98], [3.59, 5.08, 7.19], [5.39, 6.31, 6.93], [5.39, 8.94, 6.93], [5.39, 7.62, 8.59], [3.59, 8.88, 8.77], [3.59, 6.35, 8.77], [3.59, 5.08, 10.64], [5.39, 6.35, 10.56], [5.39, 8.9, 10.56], [5.39, 7.62, 12.35], [3.59, 8.89, 12.35], [3.59, 6.35, 12.35], [3.59, 5.08, 14.15], [5.39, 6.35, 14.15], [5.39, 8.89, 14.15], [5.39, 7.62, 15.94], [3.59, 8.89, 15.94], [3.59, 6.35, 15.94], [3.59, 5.08, 17.74], [5.39, 6.35, 17.74], [5.39, 8.89, 17.74], [5.39, 7.62, 19.54], [3.59, 8.89, 19.54], [3.59, 6.35, 19.54], [3.58, 5.09, 21.22], [5.44, 6.56, 21.36], [5.4, 9.09, 21.38], [5.42, 7.57, 23.22], [3.58, 8.69, 23.12], [3.58, 6.2, 23.02], [3.6, 5.01, 24.59], [5.28, 6.35, 24.93], [5.35, 8.97, 24.99], [0.84, 2.42, 50.67], [0.84, 7.65, 50.67], [6.93, 5.03, 49.26], [3.47, 10.12, 49.51], [2.91, 2.44, 49.36], [2.91, 7.63, 49.36], [2.97, 5.04, 49.29], [6.81, 10.12, 49.14], [5.14, 2.69, 47.97], [5.14, 7.39, 47.97], [1.56, 2.23, 47.32], [1.56, 7.84, 47.32], [3.16, 5.04, 45.97], [6.28, 10.12, 45.86], [6.67, 2.48, 45.85], [6.67, 7.59, 45.85], [7.02, 5.04, 45.87], [3.11, 10.12, 45.7], [4.71, 2.79, 44.28], [4.71, 7.28, 44.28], [1.11, 2.2, 43.93], [1.11, 7.87, 43.93], [6.66, 5.04, 42.44], [3.49, 10.12, 42.38], [3.09, 2.5, 42.33], [3.09, 7.58, 42.34], [2.69, 5.04, 42.29], [6.7, 10.12, 42.22], [5.07, 2.79, 40.74], [5.07, 7.28, 40.74], [1.47, 2.2, 40.39], [1.47, 7.87, 40.39], [3.11, 5.04, 38.91], [6.28, 10.12, 38.84], [6.68, 2.5, 38.8], [6.68, 7.58, 38.8], [7.09, 5.04, 38.75], [3.07, 10.12, 38.69], [4.71, 2.79, 37.21], [4.71, 7.28, 37.2], [1.11, 2.2, 36.85], [1.11, 7.87, 36.85], [6.66, 5.04, 35.37], [3.49, 10.12, 35.3], [3.09, 2.5, 35.26], [3.09, 7.58, 35.26], [2.69, 5.04, 35.22], [6.7, 10.12, 35.15], [5.07, 2.79, 33.67], [5.07, 7.28, 33.67], [1.47, 2.2, 33.31], [1.47, 7.87, 33.31], [3.06, 5.04, 32.0], [6.35, 10.11, 31.6], [6.69, 2.53, 31.76], [6.69, 7.55, 31.76], [7.1, 5.04, 31.7], [3.08, 10.12, 31.7], [4.56, 2.85, 30.27], [4.56, 7.22, 30.26], [1.01, 2.38, 29.61], [1.01, 7.69, 29.59], [6.62, 5.05, 28.42], [3.05, 10.12, 28.39], [3.15, 2.55, 28.37], [3.15, 7.53, 28.35], [2.49, 5.01, 27.82], [6.66, 10.13, 28.27], [5.26, 2.53, 26.98], [5.26, 7.56, 26.97]], "relaxed_positions_A": [[0.0, 10.16, 7.19], [1.8, 1.23, 6.93], [1.8, 3.86, 6.93], [1.8, 2.54, 8.59], [0.0, 3.8, 8.77], [0.0, 1.27, 8.77], [7.18, 0.0, 10.64], [1.8, 1.27, 10.56], [1.8, 3.82, 10.56], [1.8, 2.54, 12.35], [0.0, 3.81, 12.35], [0.0, 1.27, 12.35], [0.0, 0.0, 14.15], [1.8, 1.27, 14.15], [1.8, 3.81, 14.15], [1.8, 2.54, 15.94], [0.0, 3.81, 15.94], [0.0, 1.27, 15.94], [0.0, 0.0, 17.74], [1.8, 1.27, 17.74], [1.8, 3.81, 17.74], [1.8, 2.54, 19.54], [0.0, 3.81, 19.54], [0.0, 1.27, 19.54], [0.02, 0.05, 21.32], [1.72, 1.52, 21.39], [1.8, 4.07, 21.26], [1.77, 2.43, 23.37], [0.05, 3.63, 23.2], [7.16, 1.09, 23.27], [0.11, 10.04, 24.99], [1.88, 1.21, 25.01], [1.84, 3.85, 25.09], [0.0, 5.08, 7.19], [1.8, 6.31, 6.93], [1.8, 8.94, 6.93], [1.8, 7.62, 8.59], [0.0, 8.88, 8.77], [0.0, 6.35, 8.77], [7.18, 5.08, 10.64], [1.8, 6.35, 10.56], [1.8, 8.9, 10.56], [1.8, 7.62, 12.35], [0.0, 8.89, 12.35], [0.0, 6.35, 12.35], [0.0, 5.08, 14.15], [1.8, 6.35, 14.15], [1.8, 8.89, 14.15], [1.8, 7.62, 15.94], [0.0, 8.89, 15.94], [0.0, 6.35, 15.94], [0.0, 5.08, 17.74], [1.8, 6.35, 17.74], [1.8, 8.89, 17.74], [1.8, 7.62, 19.54], [0.0, 8.89, 19.54], [0.0, 6.35, 19.54], [0.02, 5.13, 21.29], [1.75, 6.6, 21.37], [1.8, 9.15, 21.27], [1.79, 7.52, 23.37], [0.05, 8.71, 23.19], [0.03, 6.17, 23.23], [0.04, 4.97, 24.88], [1.91, 6.29, 25.03], [1.84, 8.91, 25.05], [3.59, 10.16, 7.19], [5.39, 1.23, 6.93], [5.39, 3.86, 6.93], [5.39, 2.54, 8.59], [3.59, 3.8, 8.77], [3.59, 1.27, 8.77], [3.59, 0.0, 10.64], [5.39, 1.27, 10.56], [5.39, 3.82, 10.56], [5.39, 2.54, 12.35], [3.59, 3.81, 12.35], [3.59, 1.27, 12.35], [3.59, 0.0, 14.15], [5.39, 1.27, 14.15], [5.39, 3.81, 14.15], [5.39, 2.54, 15.94], [3.59, 3.81, 15.94], [3.59, 1.27, 15.94], [3.59, 0.0, 17.74], [5.39, 1.27, 17.74], [5.39, 3.81, 17.74], [5.39, 2.54, 19.54], [3.59, 3.81, 19.54], [3.59, 1.27, 19.54], [3.59, 0.01, 21.25], [5.44, 1.48, 21.35], [5.39, 4.02, 21.36], [5.42, 2.46, 23.25], [3.55, 3.62, 23.11], [3.57, 1.12, 23.04], [3.6, 10.08, 24.64], [5.2, 1.29, 24.94], [5.4, 3.86, 24.92], [3.59, 5.08, 7.19], [5.39, 6.31, 6.93], [5.39, 8.94, 6.93], [5.39, 7.62, 8.59], [3.59, 8.88, 8.77], [3.59, 6.35, 8.77], [3.59, 5.08, 10.64], [5.39, 6.35, 10.56], [5.39, 8.9, 10.56], [5.39, 7.62, 12.35], [3.59, 8.89, 12.35], [3.59, 6.35, 12.35], [3.59, 5.08, 14.15], [5.39, 6.35, 14.15], [5.39, 8.89, 14.15], [5.39, 7.62, 15.94], [3.59, 8.89, 15.94], [3.59, 6.35, 15.94], [3.59, 5.08, 17.74], [5.39, 6.35, 17.74], [5.39, 8.89, 17.74], [5.39, 7.62, 19.54], [3.59, 8.89, 19.54], [3.59, 6.35, 19.54], [3.58, 5.1, 21.25], [5.44, 6.56, 21.35], [5.39, 9.1, 21.36], [5.44, 7.59, 23.23], [3.57, 8.71, 23.1], [3.58, 6.21, 23.05], [3.61, 5.0, 24.62], [5.3, 6.34, 24.91], [5.38, 8.94, 24.91], [0.74, 2.45, 50.65], [0.74, 7.67, 50.65], [6.83, 5.05, 49.24], [3.37, 10.14, 49.5], [2.81, 2.46, 49.35], [2.81, 7.65, 49.34], [2.87, 5.06, 49.28], [6.71, 10.14, 49.12], [5.05, 2.71, 47.95], [5.05, 7.41, 47.96], [1.46, 2.26, 47.3], [1.46, 7.86, 47.3], [3.06, 5.06, 45.95], [6.18, 10.14, 45.84], [6.58, 2.51, 45.83], [6.57, 7.61, 45.83], [6.93, 5.06, 45.85], [3.01, 10.14, 45.68], [4.61, 2.82, 44.27], [4.61, 7.3, 44.26], [1.01, 2.22, 43.91], [1.01, 7.9, 43.91], [6.57, 5.06, 42.43], [3.4, 10.14, 42.36], [2.99, 2.52, 42.32], [2.99, 7.6, 42.32], [2.59, 5.06, 42.28], [6.6, 10.14, 42.21], [4.97, 2.82, 40.73], [4.97, 7.3, 40.73], [1.38, 2.22, 40.37], [1.38, 7.9, 40.37], [3.01, 5.06, 38.89], [6.18, 10.14, 38.82], [6.59, 2.52, 38.78], [6.58, 7.6, 38.78], [6.99, 5.06, 38.74], [2.97, 10.14, 38.67], [4.61, 2.82, 37.19], [4.61, 7.3, 37.19], [1.01, 2.22, 36.84], [1.01, 7.9, 36.84], [6.57, 5.06, 35.35], [3.4, 10.14, 35.29], [2.99, 2.52, 35.24], [2.99, 7.6, 35.24], [2.59, 5.06, 35.2], [6.6, 10.14, 35.13], [4.97, 2.82, 33.65], [4.97, 7.3, 33.65], [1.38, 2.22, 33.3], [1.38, 7.9, 33.3], [2.96, 5.06, 31.92], [6.26, 10.14, 31.63], [6.59, 2.55, 31.7], [6.59, 7.58, 31.7], [6.99, 5.06, 31.74], [2.98, 10.14, 31.62], [4.46, 2.87, 30.26], [4.47, 7.26, 30.25], [0.92, 2.41, 29.59], [0.93, 7.71, 29.59], [6.5, 5.07, 28.25], [2.93, 10.14, 28.37], [3.06, 2.58, 28.36], [3.06, 7.55, 28.35], [2.4, 5.07, 27.85], [6.59, 10.14, 28.05], [5.12, 2.54, 26.97], [5.13, 7.57, 26.95]], "largest_force_eV_per_A": 0.075}, "run_times": ["structure search with the learned potential PET-MAD and D3 (202 atoms): 715 s on 16 vCPUs (AMD EPYC).", "r²SCAN+rVV10 potentials and edges of a bulk crystal in our DFT code, 2 runs (3 to 20 atoms): 3 to 8 s each on 16 vCPUs (AMD EPYC).", "HSE06 band edges of a bulk crystal in our DFT code (3 atoms): 7 s on 16 vCPUs (Intel Xeon).", "HSE06 band edges of a bulk crystal in our DFT code (20 atoms): 11 s on 60 vCPUs (AMD EPYC).", "r²SCAN+rVV10 relaxation of a slab in our DFT code, 3 runs (70 to 202 atoms): 109 to 1,265 s each on 16 vCPUs (Intel Xeon).", "r²SCAN+rVV10 single point of a slab in our DFT code, 3 runs (70 to 202 atoms): 71 to 533 s each on 16 vCPUs (Intel Xeon)."]}